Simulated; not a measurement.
{"series": "Substitutional Ti at the 1/2⟨111⟩ screw dislocation in bcc elements", "what_changes": "the host", "about": "These values are gathered from the members' own records, and the series may have further members that aren't given here. A pair of members is compared in the methods that have both. The methods disagree on it if two put it in opposite orders, each by more than any stated margin, and it's otherwise too close to tell if one is within that margin. Signs are counted likewise. A percentage is null where the mean size is within the margin. Agreement between methods doesn't show that they're right.", "quantities": [{"quantity": "the binding energy at the best place found, in eV (positive for attraction)", "methods_and_checks": ["Plane-wave PAW DFT, on periodic arrays of dislocations 1 to 4 nm apart. PBEsol relaxed the structures, or RPBE those of Fe, Co and Ni, and the other methods are single points. This kind of calculation narrowly missed its check against measurements. r²SCAN gave 9 of 13 bindings within a factor of 1.5 (median error 18%), while H in Al, N in Fe, O in Ta and Ag in Al were 36 to 70% too weak. Differences between like cases had 13 of 16 signs right, but a median error of 53%, where 50% was allowed. That covers only the hosts Al, Fe, Ni, Cu, Ag, Ta and W."], "members": [{"member": "Nb", "PBEsol": 0.14, "r²SCAN": 0.12, "RPBE": 0.12}, {"member": "Mo", "note": "Its record lists doubts.", "PBEsol": 0.01, "r²SCAN": 0.04, "RPBE": 0.03}, {"member": "Ta", "PBEsol": 0.17, "r²SCAN": 0.16, "RPBE": 0.15}, {"member": "W", "note": "Its record lists doubts.", "PBEsol": 0.0, "r²SCAN": 0.03, "RPBE": 0.01}], "agreement": {"margin": 0.03, "all methods": {"on_each_member's_sign": {"agree": 2, "disagree": 0, "too_close_to_tell": 2}, "on_each_pair's_order": {"agree": 4, "disagree": 0, "too_close_to_tell": 2}}, "r²SCAN against PBEsol": {"on_each_member's_sign": {"agree": 2, "disagree": 0, "too_close_to_tell": 2}, "on_each_pair's_order": {"agree": 4, "disagree": 0, "too_close_to_tell": 2}, "mean_difference": 0.0075, "mean_absolute_difference_as_percent_of_the_mean_size": 28.1, "mean_absolute_difference_in_changes_between_members_as_percent_of_their_mean_size": 29.7}, "RPBE against PBEsol": {"on_each_member's_sign": {"agree": 2, "disagree": 0, "too_close_to_tell": 2}, "on_each_pair's_order": {"agree": 4, "disagree": 0, "too_close_to_tell": 2}, "mean_difference": -0.0025, "mean_absolute_difference_as_percent_of_the_mean_size": 21.9, "mean_absolute_difference_in_changes_between_members_as_percent_of_their_mean_size": 23.4}}}]}